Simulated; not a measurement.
{"formula": "Sm2FeN3", "space_group": "Immm", "property": "magnetic ground state among collinear orders", "method": {"name": "r²SCAN", "program": "our DFT code", "known_error": "On insulators without a U in our tests, it told rightly whether a magnet has a net moment or is an antiferromagnet in 124 of 135, missed measured ordered moments by 0.4 μB on average, and gave an order to 9 of 22 that really have none. Its competing phases and elements may have used any of our builds. Put on one zero, their energies agreed within 0.13 meV per atom in nine of ten, but about one magnetic run in fifty ended in another state."}, "notes": ["The moments are spins alone, and a site's is that within a sphere whose radius is about 0.4 of its atom's shortest bond.", "Sm is calculated as trivalent, with its 4f electrons held in the core, so their moment and levels are left out. Its PAW file is pslibrary's, regenerated with an added f projector that was set by agreement with VASP.", "Sm's empty 4f level may really lie below the conduction band, and narrow the gap."], "caution": "Some of these results are doubtful; see the notes after them.", "structure": {"cell": {"a": 3.505, "b": 3.713, "c": 12.427}, "sites": [["Sm", "4i", 0, 0, 0.3517], ["Fe", "2a", 0, 0, 0], ["N", "2d", 0.5, 0, 0.5], ["N", "4i", 0, 0, 0.1588]], "relaxed_in": "r²SCAN", "starting_structure": "a guess, made by putting other elements into another crystal's structure, and relaxing or resizing it with learned potentials"}, "values": {"magnetic_order_without_4f_moments": "antiferromagnetic", "kind_of_order_is_decided_in_this_method": true, "net_moment_without_4f_moments_μB_per_formula_unit": 0.0, "site_moments_without_4f_moments_μB": {"Fe": [2.27, -2.27]}, "list_of_orders": [{"order": "the ground state's order (spins opposed in all of the Fe–Fe pairs at 3.48 Å, all at 3.77 Å and half at 6.69 Å)", "energy_meV_per_magnetic_atom": -163}, {"order": "spins opposed in half of the Fe–Fe pairs at 3.48 Å, all at 3.77 Å and half at 6.69 Å", "energy_meV_per_magnetic_atom": -148}, {"order": "spins opposed in none of the Fe–Fe pairs at 3.48 Å, all at 3.77 Å and half at 6.69 Å", "energy_meV_per_magnetic_atom": -127}, {"order": "parallel spins", "energy_meV_per_magnetic_atom": 0}]}, "ground_state": {"method": "r²SCAN", "program": "our DFT code", "energy_above_hull_meV_per_atom": 0}, "notes_on_the_results": {"notes": ["By their coarse meshes of k-points, the list's energies can be several meV off.", "Spins are opposed in all of the Fe–Fe pairs at 3.51 Å and in all at 3.71 Å. The spins form alternating (110) layers, 2.5 Å apart. The pairs that N bridges at over 140° are Fe–N–Fe at 3.71 Å (180°), all opposed.", "This is the lowest state found from seven collinear starts. The list's distances and energies, per Fe, are from rougher runs with fewer k-points, on the structure relaxed from parallel spins. With the two compared states relaxed and with the full k-points, this state lies 184 meV per Fe below parallel spins. The list leaves out further states, from +3.5 up. In the list, the state at 0 is a metal.", "Without a U, the gap in r²SCAN of a compound with moments on an open d shell can be several times too narrow."]}}